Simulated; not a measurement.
{"reaction": "GaF3 + Si2H6 → Ga(SiH3)F2 + SiH3F", "what": "Silylation in the gas: F on Ga changes places with SiH3 on the Si of Si2H6.", "about": "One reaction of two uncharged molecules in the gas. The first is a precursor for atomic layer or chemical vapour deposition, a fragment of one or the product of its earlier exchanges, and the other a co-reactant, etchant, by-product or radical that it may meet. Such reactions run where doses overlap, and are only analogues of those on a surface. The reaction was listed by rule, so the same pair may react faster in another way, and its molecules may never have been made. Each is taken as a monomer, though some, such as BH3 and many of Al's, dimerise. Formulas show which atoms are joined, and no multiple bonds.", "method": {"program": "PySCF 2.15.1, in Gaussian basis sets with density fitting. Elements beyond Kr have scalar-relativistic core potentials, and lighter ones no relativity.", "search": "The learned potential OrbMol-v2 searched each molecule's shapes, conformers and spins. It sought the path from random guesses with the bonds half made, and by drawing the free molecules together, and followed each saddle down on both sides. Isomers of one complex are taken to interconvert freely.", "structures": "The lowest few forms of each molecule and the lowest path's saddles were relaxed in ωB97X-D3(BJ), in def2-TZVP with def2-SVP on C and H. So were that path's intermediates, and the reactants' complex and the deepest one where the potential binds them by over 34 kJ/mol, in one whole spin. That functional also gave the harmonic vibrations (by finite differences), the dipoles, the Mayer bond orders and the Hirshfeld charges, whose free atoms are spherical, spin-restricted Hartree–Fock ones.", "energies": "Single points on those structures in def2-TZVPD, with no counterpoise correction. ωB97M-V is the main method, and each molecule has the spin that is lowest in it. Open shells are unrestricted, and so is a singlet saddle, pair's complex or molecule with a partly filled d shell, where ωB97X-D3(BJ) finds that lower. Those states were tested for stability only in that functional, from which the others start. The d⁰ molecules of Cr, Ru and Os were tested too, unless a doubt says otherwise, but are taken as open shells only where all four functionals prefer that by 8 kJ/mol or more, since exact exchange favours it. Other singlet molecules are restricted and untested. r²SCAN has no exact exchange, and usually puts barriers too low. Spin–orbit coupling is left out, but for the levels of free O, OH and halogen atoms, which are from separate first-order PBE0 runs in our DFT code.", "CCSD(T)": "On restricted Hartree–Fock orbitals with a frozen core, in def2-TZVPP, plus MP2's change on going to def2-QZVPP. It isn't extrapolated to a complete basis. Transition metals' outer s and p shells, and the d shells of Ga to Br and In to I, are correlated in these valence bases with no counterpoise correction, which overbinds their saddles and complexes (by up to 26 kJ/mol, or 39%, in a few tests in MP2).", "thermal_terms": "Ideal gases at 1 bar, of rigid rotors with unscaled harmonic vibrations, each in one conformer. The entropy of modes under about 100 cm⁻¹ is damped by Grimme's formula. All the methods share these terms.", "rates": "Transition-state theory from the free reactants over each saddle, with Eckart's tunnelling. That is in series with their meeting, as hard spheres 5 Å across, and with the products' parting, by detailed balance with such a meeting (or for a single product, with its falling apart at kT/h). They're forward rates, in the limit of high pressure, with any complex in a steady state. An error of 10 kJ/mol changes one eightfold at 300 °C. The shared entropies' error can be tenfold too, and isn't in the spread."}, "known_errors": ["Against measurements on small molecules, ωB97M-V missed three of our five marks. Its reaction enthalpies are off by 7 kJ/mol on average (8%) in 27 cases with no transition metal, which passed, and by 20 (24%) in 14 with one, which missed. Its 16 rates of abstraction are off threefold on average, which passed. Its 12 other rates are off twentyfold, and their changes between like cases by 106%, which missed. The worst are its only two of transition metals: Ti(NMe2)4 with NH3 is ten million times too slow, for no known reason, and Fe(CO)4 with H2, which changes spin, 20,000 times too fast. Its 20 activation energies are off by 7 kJ/mol (42%), which missed. In that order CCSD(T), which lacks that Ti case, is off by 6%, 16%, elevenfold, eightfold and 21%. Four more cases have no calculated rate. Nearly all the rates are of silanes and germanes, and none is of Mo, W, Ru, Rh or Ir, nor of an exchange between centres, a silylation, an addition to an oxo or a transfer of O.", "In 47 random cases with a rate, most of them small, a separate search from other random starts gave one over ten times higher in 1 (2%), by 300,000 times, and over ten times lower in 2.", "DFT refines only the potential's lowest saddle for a stage, unless that fails. "], "molecules": {"GaF3": {"spin": "singlet", "reacting_bonds": ["Ga–F 1.73 Å, order 1.06"], "charges_e": ["Ga +0.83"], "dipole_D": 0.02, "symmetry_number": 6}, "Si2H6": {"spin": "singlet", "reacting_bonds": ["Si–Si 2.33 Å, order 0.95"], "charges_e": ["Si +0.20"], "dipole_D": 0.0, "symmetry_number": 6}, "Ga(SiH3)F2": {"spin": "singlet", "reacting_bonds": ["Ga–Si 2.37 Å, order 0.96"], "charges_e": ["Ga +0.57"], "dipole_D": 3.57, "symmetry_number": 1}, "SiH3F": {"spin": "singlet", "reacting_bonds": ["Si–F 1.61 Å, order 1.06"], "charges_e": ["Si +0.43"], "dipole_D": 1.32, "symmetry_number": 3}}, "reaction_enthalpy_at_298_K_kJ_mol": {"ωB97M-V": -100.8, "PW6B95-D3(BJ)": -97.2, "PBE0-D3(BJ)": -89.8, "r²SCAN-D4": -92.7, "CCSD(T)": -95.6, "range": "11.0 kJ/mol, 12% of their mean size", "signs": "agree"}, "of_which_zero_point_kJ_mol": 3.2, "reaction_entropy_at_298_K_J_mol_K": 23.6, "ωB97M-V_reaction_free_energy_at_1_bar_kJ_mol": {"100 °C": -109.3, "200 °C": -110.9, "300 °C": -112.5, "400 °C": -113.9}, "paths": [{"whole_spin": "singlet", "tries": 192, "path": "The lowest found. A lower one may exist.", "stages": [{"saddle_between": "the reactants' complex and the products' complex, by descents in DFT", "imaginary_mode_cm-1": "186i", "enthalpy_over_the_free_reactants_at_298_K_kJ_mol": {"ωB97M-V": 31.6, "PW6B95-D3(BJ)": 25.3, "PBE0-D3(BJ)": 26.1, "r²SCAN-D4": 18.3, "CCSD(T)": 40.0, "range": "21.7 kJ/mol, 77% of their mean size", "signs": "agree"}, "of_which_zero_point_kJ_mol": 7.3, "entropy_at_298_K_J_mol_K": -158.5, "parting": ["Ga–F 1.90 Å, order 0.52", "Si–Si 2.60 Å, order 0.63"], "forming": ["Ga–Si 2.47 Å, order 0.48", "Si–F 1.86 Å, order 0.55"], "other_bonds_between_the_two": ["Ga–Si 2.73 Å, order 0.23"], "charge_on_the_first_reactants_atoms_e": -0.21, "structure_Å": "Ga 0.00 0.00 0.00; F 0.78 1.30 -0.86; F 0.42 -1.62 -0.90; F -1.73 0.02 0.26; Si 1.12 -0.28 2.18; H 0.48 -1.07 3.25; H 0.43 1.06 2.15; H 2.57 -0.02 2.31; Si 1.40 -2.28 0.54; H 0.45 -3.40 0.64; H 2.05 -2.36 1.90; H 2.60 -2.31 -0.32"}], "lowest_complexes_found": [{"what": "the products' complex", "enthalpy_over_the_free_reactants_at_298_K_kJ_mol": {"ωB97M-V": -145.0, "PW6B95-D3(BJ)": -137.9, "PBE0-D3(BJ)": -128.4, "r²SCAN-D4": -138.2, "range": "16.6 kJ/mol, 12% of their mean size", "signs": "agree"}, "entropy_at_298_K_J_mol_K": -124.9, "parting": ["Ga–F 2.17 Å, order 0.21", "Si–Si 5.09 Å, order 0.00"], "forming": ["Ga–Si 2.37 Å, order 0.96", "Si–F 1.66 Å, order 0.85"], "charge_on_the_first_reactants_atoms_e": -0.28}, {"what": "the reactants' complex", "enthalpy_over_the_free_reactants_at_298_K_kJ_mol": {"ωB97M-V": -38.5, "PW6B95-D3(BJ)": -40.4, "PBE0-D3(BJ)": -38.8, "r²SCAN-D4": -45.0, "range": "6.5 kJ/mol, 16% of their mean size", "signs": "agree"}, "entropy_at_298_K_J_mol_K": -133.4, "parting": ["Ga–F 1.75 Å, order 0.96", "Si–Si 2.33 Å, order 0.93"], "forming": ["Ga–Si 2.95 Å, order 0.14", "Si–F 3.08 Å, order 0.03"], "other_bonds_between_the_two": ["Ga–H 1.86 Å, order 0.24"], "charge_on_the_first_reactants_atoms_e": -0.2}]}], "rates": {"°C": [100, 200, 300, 400], "log10_rate_constant_cm3_per_molecule_and_s": {"ωB97M-V": [-19.2, -18.1, -17.4, -16.8], "PW6B95-D3(BJ)": [-18.3, -17.4, -16.8, -16.4], "PBE0-D3(BJ)": [-18.4, -17.5, -16.9, -16.4], "r²SCAN-D4": [-17.3, -16.6, -16.2, -15.8], "CCSD(T)": [-20.3, -19.0, -18.1, -17.5], "range": [3.0, 2.4, 1.9, 1.7]}, "ωB97M-V_log10_chance_per_collision": [-9.7, -8.7, -8.0, -7.5], "ωB97M-V_limited_at_300_°C_by": "a saddle", "ωB97M-V_tunnelling_factor_at_the_highest_saddle": [1.0, 1.0, 1.0, 1.0]}, "run_times": ["search over shapes, conformers and spins, with the learned potential OrbMol-v2, 4 runs (4 to 8 atoms): 13 to 22 s each on 4 vCPUs (AMD EPYC, Intel Xeon).", "ωB97X-D3(BJ) relaxations and vibrations, and single points in four functionals, in PySCF, 3 runs (4 to 8 atoms): 30 to 86 s each on 4 vCPUs (AMD EPYC, Intel Xeon).", "ωB97X-D3(BJ) relaxations and vibrations, and single points in four functionals, in PySCF (7 atoms): 134 s on 8 vCPUs (AMD EPYC).", "search for a reaction's path, with the learned potential OrbMol-v2, 2 runs (12 atoms): 192 to 571 s each on 16 vCPUs (AMD EPYC).", "ωB97X-D3(BJ) saddle search and vibrations, and single points in four functionals, in PySCF (12 atoms): 1,526 s on 8 vCPUs (Intel Xeon).", "ωB97X-D3(BJ) relaxation of a complex, its vibrations, and single points in four functionals, in PySCF, 2 runs (12 atoms): 611 to 680 s each on 8 vCPUs (AMD EPYC, Intel Xeon).", "CCSD(T) in a triple-zeta basis, and MP2 in that and a quadruple-zeta one, in PySCF (12 atoms): 976 s on 16 vCPUs (AMD EPYC).", "CCSD(T) in a triple-zeta basis, and MP2 in that and a quadruple-zeta one, in PySCF, 3 runs (4 to 8 atoms): 18 to 91 s each on 4 vCPUs (AMD EPYC, Intel Xeon).", "CCSD(T) in a triple-zeta basis, and MP2 in that and a quadruple-zeta one, in PySCF (7 atoms): 175 s on 8 vCPUs (AMD EPYC)."]}